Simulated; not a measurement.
{"formula": "IrSbS", "space_group": "Pbca", "property": "Bader charges", "method": {"name": "r²SCAN, with Bader's analysis of the density", "program": "our DFT code", "known_error": "In our tests on over 100 crystals, our DFT code's and VASP's mean charges of an element differed by 0.01 e in the median, and by about 0.3 e at most, in perchlorates, where our DFT code's match a calculation with all the electrons."}, "notes": ["A Bader charge is not an oxidation state: in a salt it's usually smaller, and in an alloy it also counts how the atoms share the space.", "Our own script averages the atoms' charges, and gives any maximum of the density on a bond between two like atoms of a non-metal or metalloid to those atoms.", "The values leave out spin–orbit coupling.", "The remaining notes are on the crystal's structure and ground state.", "The gap in r²SCAN is typically 20 to 30% too narrow, by our tests."], "values": {"mean_charges_e": {"Ir": -0.22, "Sb": 0.8, "S": -0.59}, "mean_basin_volumes_Å3": {"Ir": 19.1, "Sb": 19.6, "S": 18.3}}, "structure": {"cell": {"a": 6.074, "b": 6.159, "c": 12.189}, "sites": [["Ir", "8c", 0.0102, 0.1755, 0.1202], ["Sb", "8c", 0.118, 0.061, 0.3203], ["S", "8c", 0.1226, 0.6905, 0.5675]], "relaxed_in": "r²SCAN", "starting_structure": "a guess, made by putting other elements into another crystal's structure, and relaxing or resizing it with learned potentials"}, "ground_state": {"method": "r²SCAN", "program": "our DFT code", "energy_above_hull_meV_per_atom": 0, "magnetic_order": "none"}, "run_times": {"this_property": ["Our DFT code, r²SCAN single point with Bader charges (24 atoms, 100 k-points): 11 s on 16 vCPUs (AMD EPYC)."]}}